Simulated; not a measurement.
{"series": "Pairs of Ca on a site of Hf with a defect between the sites in monoclinic HfO2, at the charge -1", "what_changes": "the partner", "about": "These values are gathered from the members' own records, and the series may have further members that aren't given here. A pair of members is compared in the methods that have both. The methods disagree on it if two put it in opposite orders, each by more than any stated margin, and it's otherwise too close to tell if one is within that margin. Signs are counted likewise. A percentage is null where the mean size is within the margin. Agreement between methods doesn't show that they're right.", "quantities": [{"quantity": "the relaxation volume with the Fermi level tied to the valence band's edge, in Å³", "methods_and_checks": ["Plane-wave PAW DFT, from supercells' stresses, with each method on its own lattice. Against measurements, and as a share of their mean size, HSE06 missed the volumes of 12 dopants in Si, Ge, GaAs and diamond by 20% on average, the pressure shifts of 16 levels in Si, Ge, GaAs and InP by 19%, and the traceless dipoles of 6 defects in Si and diamond by 26%, with every clear sign right. Most of those levels' shifts are largely the band's own. No other host was checked, and so no oxide or nitride."], "members": [{"member": "an interstitial Cu", "HSE06": 13.3, "DD-r²SCAN": 14.4, "r²SCAN": 14.3}, {"member": "an interstitial H", "HSE06": 8.2, "DD-r²SCAN": 9.3, "r²SCAN": 9.1}, {"member": "an interstitial Li", "HSE06": 9.0, "DD-r²SCAN": 10.3, "r²SCAN": 10.1}], "agreement": {"margin": 0.7, "all methods": {"on_each_member's_sign": {"agree": 3, "disagree": 0}, "on_each_pair's_order": {"agree": 3, "disagree": 0}}, "DD-r²SCAN against HSE06": {"on_each_member's_sign": {"agree": 3, "disagree": 0}, "on_each_pair's_order": {"agree": 3, "disagree": 0}, "mean_difference": 1.17, "mean_absolute_difference_as_percent_of_the_mean_size": 11.5, "mean_absolute_difference_in_changes_between_members_as_percent_of_their_mean_size": 3.9}, "r²SCAN against HSE06": {"on_each_member's_sign": {"agree": 3, "disagree": 0}, "on_each_pair's_order": {"agree": 3, "disagree": 0}, "mean_difference": 1.0, "mean_absolute_difference_as_percent_of_the_mean_size": 9.8, "mean_absolute_difference_in_changes_between_members_as_percent_of_their_mean_size": 3.9}}}]}